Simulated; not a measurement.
{"series": "Diffusion of Zn in place of Co, with one Co vacancy, along grain boundaries of CoAl (CsCl type)", "what_changes": "the boundary", "about": "These values are gathered from the members' own records, and the series may have further members that aren't given here. A pair of members is compared in the methods that have both. The methods disagree on it if two put it in opposite orders, each by more than any stated margin, and it's otherwise too close to tell if one is within that margin. Signs are counted likewise. A percentage is null where the mean size is within the margin. Agreement between methods doesn't show that they're right.", "quantities": [{"quantity": "migration barrier in the easiest direction, in eV", "methods_and_checks": ["Each migration barrier counts from the lowest state in its own cell, so a boundary that binds the mover can have a higher one than the crystal and still carry more. A migration barrier leaves out the cost of forming the defect. Antisites weren't sought beside a guest, while one of the host's own defects stands for any small group that was found with that atom less or more. Too few measurements could be compared to pass or fail our migration barriers in conducting compounds. The mean error of r²SCAN was 1.56 eV for 3 loosely measured activation energies of guests in films of TiN (205% of their size, with all of ours too high). Such measurements disagree widely, and a film may have open gaps between its grains."], "members": [{"member": "Σ3 (112)[1-10] symmetric tilt boundary"}, {"member": "Σ5 (310)[001] symmetric tilt boundary"}]}, {"quantity": "segregation energy of the lowest state, in eV (negative where it's bound)", "methods_and_checks": ["Each migration barrier counts from the lowest state in its own cell, so a boundary that binds the mover can have a higher one than the crystal and still carry more. A migration barrier leaves out the cost of forming the defect. Antisites weren't sought beside a guest, while one of the host's own defects stands for any small group that was found with that atom less or more. Too few measurements could be compared to pass or fail our migration barriers in conducting compounds. The mean error of r²SCAN was 1.56 eV for 3 loosely measured activation energies of guests in films of TiN (205% of their size, with all of ours too high). Such measurements disagree widely, and a film may have open gaps between its grains. "], "members": [{"member": "Σ3 (112)[1-10] symmetric tilt boundary"}, {"member": "Σ5 (310)[001] symmetric tilt boundary"}]}, {"quantity": "migration barrier in the easiest direction less the perfect crystal's, in eV", "methods_and_checks": ["Each migration barrier counts from the lowest state in its own cell, so a boundary that binds the mover can have a higher one than the crystal and still carry more. A migration barrier leaves out the cost of forming the defect. Antisites weren't sought beside a guest, while one of the host's own defects stands for any small group that was found with that atom less or more. Too few measurements could be compared to pass or fail our migration barriers in conducting compounds. The mean error of r²SCAN was 1.56 eV for 3 loosely measured activation energies of guests in films of TiN (205% of their size, with all of ours too high). Such measurements disagree widely, and a film may have open gaps between its grains."], "members": [{"member": "Σ3 (112)[1-10] symmetric tilt boundary"}, {"member": "Σ5 (310)[001] symmetric tilt boundary"}]}, {"quantity": "activation energy of that mover's dilute flux in the easiest direction less the perfect crystal's, in eV (with the segregation energy counted)", "methods_and_checks": ["Each migration barrier counts from the lowest state in its own cell, so a boundary that binds the mover can have a higher one than the crystal and still carry more. A migration barrier leaves out the cost of forming the defect. Antisites weren't sought beside a guest, while one of the host's own defects stands for any small group that was found with that atom less or more. Too few measurements could be compared to pass or fail our migration barriers in conducting compounds. The mean error of r²SCAN was 1.56 eV for 3 loosely measured activation energies of guests in films of TiN (205% of their size, with all of ours too high). Such measurements disagree widely, and a film may have open gaps between its grains. "], "members": [{"member": "Σ3 (112)[1-10] symmetric tilt boundary"}, {"member": "Σ5 (310)[001] symmetric tilt boundary"}]}]}